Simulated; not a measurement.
{"property": "nucleation of a metal on a surface: a small cluster, flat against heaped", "metal": "Ti", "atoms": 6, "substrate": "Ag(111)", "series": ["Ti clusters on Ag(111), by the number of atoms", "Clusters of 6 atoms on Ag(111), by the metal", "Clusters of 6 Ti atoms, by the substrate"], "slab": "The slab was cut from the bulk crystal, and its lowest 32 atoms are held. Its cell has 64 atoms.", "method": "Plane-wave PAW DFT, with a dipole correction, a 3×3 k-mesh and 0.15 eV of Gaussian smearing, from which the energies are extrapolated to none. r²SCAN+rVV10 (cutoff 450 eV) chose the structures. RPBE (420 eV) and PBEsol (420 eV) relaxed those again wherever they give a value, with no wider search. Each of these has its own lattice constant. In the DFT code each final energy had a search for lower electronic states with collinear spins, which doesn't try every magnetic order. There is no spin–orbit, zero-point or thermal term, and no vibrations were calculated. The free atom is in each method's lowest state, which needn't be the real atom's.", "search": "The learned potentials PET-MAD-S v1.6.0 and PET-OMat-S v1.0.0 (with D3) relaxed 200 random, grown and altered starts, and any that split or came within 4.3 Å of its periodic image was dropped. r²SCAN+rVV10 at 450 eV on a 2×2 k-mesh shifted off Γ began to relax 18 of their low structures, and went on with 9, of which 5 had the full settings. A potential also chose some of the relaxations' steps, but every structure here ends on DFT's own forces (at most 0.06 eV/Å, or 0.08 in the other relaxed methods).", "definitions": "A cluster is heaped if an atom sits on top of others, or stands over 1.2 Å above one and clearly further from the slab, so an upright one counts. Any other is called flat, and can be tilted, puckered or even three-dimensional. Either may be a saddle. One under which a bond of the slab has parted counts apart, as reacted. Reactions, alloying and defects weren't searched for. But for their difference, the energies are of the lower of flat and heaped, and a positive binding is a gain.", "known_errors": "This method missed our own marks against measurements. In r²SCAN+rVV10, dimers' binding on metals had a median error of 47% (0.09 eV; always guessing the measured median gives 34%), too strong in 6 of 14, with the right sign in 10 of 11 changes over 0.1 eV. Lone atoms' binding, nearly all on metals, had a median error of 26% (0.53 eV; always guessing the measured median gives 15%), too strong in 21 of 26, with the right sign in 48 of 62 changes over 0.1 eV. Whether the flat cluster of six is the lower gave the observed wetting in 50 of 59 pairs, and wrongly said 'wets' in 9 and 'does not wet' in 0, while guessing that metals alone are wetted gets 50. No nitride, silica or passivated face was among these. A search of twice the effort from another seed, on 25 random pairs of this sort, ended over 0.1 eV lower for 8 of 129 structures and as much higher for 1 (by at most 1.2 eV, or 11% of that one's binding against free atoms). It found 6 forms that the first hadn't, and missed 3. With a denser mesh (and a metal one layer thicker) or a wider sheet, the binding per atom of 12 clusters of four against free atoms moved by at most 0.09 eV (2%). Heaped less flat moved by at most 0.11 eV (10% of its mean size), but for one case whose new search missed the lowest heap, by 2.0 eV.", "doubts": ["Some of these results are doubtful; see the notes after them."], "energies_eV": {"heaped less flat, for the whole cluster (positive if flat is lower)": {"r²SCAN+rVV10": -0.61, "RPBE": -0.83, "PBEsol": -0.47}, "binding per atom, against lone adatoms": {"r²SCAN+rVV10": 1.0, "RPBE": 1.32, "PBEsol": 1.38}, "binding of the last atom, against a lone adatom": {"r²SCAN+rVV10": 1.45, "RPBE": 1.71, "PBEsol": 1.9}, "energy per atom over the bulk metal": {"r²SCAN+rVV10": 1.33, "RPBE": 1.35, "PBEsol": 1.36}, "binding per atom, against free atoms": {"r²SCAN+rVV10": 3.54, "RPBE": 3.47, "PBEsol": 4.46}, "binding against two clusters, of 4 and 2 atoms": {"r²SCAN+rVV10": 2.12, "RPBE": 2.3, "PBEsol": 2.0}, "binding against two clusters, of 3 and 3 atoms": {"r²SCAN+rVV10": 1.54, "RPBE": 1.81, "PBEsol": 1.83}}, "agreement_on_the_sign": {"heaped less flat, for the whole cluster (positive if flat is lower)": "all 3 methods agree", "binding per atom, against lone adatoms": "all 3 methods agree"}, "reacted_over_the_lowest_intact_in_r²SCAN+rVV10_eV": -1.09, "structures_in_r²SCAN+rVV10": {"surface_cell_ang": [[11.53, 0.0], [5.77, 9.99]], "flat": {"shape": "planar", "raised_atoms": 0, "distances_between_neighbours_ang": [2.45, 2.46, 2.55, 2.59, 2.62, 2.69, 2.94, 3.03, 3.11, 3.32], "each_atom's_nearest_in_the_slab_ang": ["Ag 2.72, Ag 2.81, Ag 2.87", "Ag 2.68, Ag 2.85, Ag 2.86", "Ag 2.75, Ag 2.81, Ag 2.84", "Ag 2.80, Ag 3.12, Ag 3.21", "Ag 2.67, Ag 2.80, Ag 2.95", "Ag 2.77, Ag 2.82, Ag 2.85"], "heights_over_the_clean_slab's_highest_atom_but_H_ang": [2.18, 2.22, 2.21, 2.45, 2.23, 2.25], "largest_move_of_a_slab_atom_but_H_ang": 0.15, "bader_charge_e": 2.97, "atoms'_Hirshfeld_moments_muB": [1.7, 1.6, 1.2, 0.1, 1.7, -1.5], "moment_of_the_cell_muB": 5.0, "work_function_eV": 3.43, "binding_within_the_cluster_lifted_off_and_frozen_eV": 10.51, "binding_of_that_frozen_cluster_to_the_slab_eV": 10.14, "distance_to_its_periodic_image_ang": 6.4, "atoms_from_its_middle_ang": ["Ti 2.13 -1.34 -0.08", "Ti -0.60 -2.65 -0.04", "Ti -0.83 2.33 -0.04", "Ti 0.02 -0.14 0.19", "Ti 1.70 1.95 -0.03", "Ti -2.43 -0.14 -0.01"], "nearest_slab_atoms_ang": ["Ag 1.98 0.52 -2.26", "Ag 0.56 -1.90 -2.33", "Ag 3.52 -1.97 -2.33", "Ag 0.55 3.14 -2.29", "Ag -3.86 0.62 -2.26", "Ag -0.95 0.63 -2.32", "Ag -2.43 3.11 -2.22", "Ag -2.35 -1.93 -2.18", "Ag -0.93 -4.45 -2.23", "Ag 3.40 3.06 -2.17"]}, "heaped": {"shape": "three-dimensional", "raised_atoms": 1, "distances_between_neighbours_ang": [2.42, 2.52, 2.56, 2.57, 2.6, 2.6, 2.62, 2.73, 2.87, 3.09, 3.1, 3.17], "each_atom's_nearest_in_the_slab_ang": ["Ag 2.66, Ag 2.78, Ag 2.83", "Ag 2.80, Ag 2.92, Ag 2.98", "Ag 4.40", "Ag 2.78, Ag 2.85, Ag 2.87", "Ag 2.73, Ag 2.81, Ag 2.89", "Ag 2.82, Ag 2.91, Ag 3.04"], "heights_over_the_clean_slab's_highest_atom_but_H_ang": [2.02, 2.38, 4.08, 2.23, 2.19, 2.43], "largest_move_of_a_slab_atom_but_H_ang": 0.2, "bader_charge_e": 2.54, "atoms'_Hirshfeld_moments_muB": [0.5, 1.7, 1.3, -1.5, 0.0, -1.9], "moment_of_the_cell_muB": 0.1, "work_function_eV": 3.18, "binding_within_the_cluster_lifted_off_and_frozen_eV": 12.31, "binding_of_that_frozen_cluster_to_the_slab_eV": 8.95, "distance_to_its_periodic_image_ang": 6.5, "atoms_from_its_middle_ang": ["Ti 1.02 -0.73 -0.53", "Ti -0.75 -2.56 -0.18", "Ti -0.02 0.00 1.53", "Ti -0.49 1.95 -0.32", "Ti -1.81 -0.29 -0.37", "Ti 2.04 1.62 -0.13"], "nearest_slab_atoms_ang": ["Ag 2.43 -1.36 -2.70", "Ag -2.10 1.27 -2.60", "Ag -0.63 -1.33 -2.69", "Ag 0.84 1.16 -2.63", "Ag -0.59 3.72 -2.55", "Ag -3.47 -1.34 -2.48", "Ag 3.74 1.15 -2.45", "Ag -2.04 -3.84 -2.46", "Ag 0.86 -3.76 -2.38", "Ag 2.27 3.64 -2.39"]}, "reacted": {"shape": "three-dimensional", "distances_between_neighbours_ang": [2.51, 2.54, 2.58, 2.6, 2.65, 2.69, 2.74, 2.78, 2.82, 2.87, 2.91, 3.01], "each_atom's_nearest_in_the_slab_ang": ["Ag 2.75, Ag 2.75, Ag 2.77, Ag 3.00", "Ag 2.70, Ag 2.74, Ag 2.81", "Ag 2.68", "Ag 2.75, Ag 2.76", "Ag 2.87, Ag 2.89, Ag 2.97, Ag 2.98, Ag 3.08, Ag 3.17", "Ag 2.93"], "heights_over_the_clean_slab's_highest_atom_but_H_ang": [2.14, 2.28, 2.26, 2.27, 0.65, 3.5], "slab_bonds_parted": {"Ag–Ag": 11}, "largest_move_of_a_slab_atom_but_H_ang": 2.93, "bader_charge_e": 3.27, "atoms'_Hirshfeld_moments_muB": [1.5, 1.7, 1.6, 1.2, 0.6, 1.1], "moment_of_the_cell_muB": 8.2, "work_function_eV": 3.52, "distance_to_its_periodic_image_ang": 7.3, "atoms_from_its_middle_ang": ["Ti -2.02 1.41 -0.05", "Ti 2.27 0.96 0.10", "Ti 1.20 -1.61 0.08", "Ti -1.68 -1.16 0.09", "Ti 0.25 0.11 -1.53", "Ti -0.03 0.29 1.31"], "nearest_slab_atoms_ang": ["Ag 1.93 -2.62 -2.30", "Ag 3.26 -0.15 -2.16", "Ag 0.33 2.89 0.00", "Ag -2.53 -0.07 -2.30", "Ag -1.05 2.53 -2.36", "Ag -0.88 -2.57 -2.13", "Ag 1.93 2.47 -2.25", "Ag -3.91 2.43 -2.14", "Ag 0.46 1.56 -4.50", "Ag -0.96 -0.90 -4.49", "Ag -3.82 -2.56 -2.10"]}}, "lone_adatom": {"binding_against_the_free_atom_eV": {"r²SCAN+rVV10": 2.55, "RPBE": 2.15, "PBEsol": 3.09}, "in_r²SCAN+rVV10": {"each_atom's_nearest_in_the_slab_ang": ["Ag 2.72, Ag 2.72, Ag 2.73"], "heights_over_the_clean_slab's_highest_atom_but_H_ang": [2.07], "largest_move_of_a_slab_atom_but_H_ang": 0.08, "bader_charge_e": 0.83, "atoms'_Hirshfeld_moments_muB": [2.4], "moment_of_the_cell_muB": 2.9, "work_function_eV": 3.72}}, "free_atom's_unpaired_electrons": {"r²SCAN+rVV10": 4.0, "RPBE": 3.7, "PBEsol": 4.0}, "bulk_metal_cohesive_energy_eV": {"r²SCAN+rVV10": 4.87, "RPBE": 4.81, "PBEsol": 5.82}, "clean_slab_in_r²SCAN+rVV10": {"work_function_eV": 4.53}, "other_runs": "Those of the lone adatom, the clean slab and the other references are in this pair's record of two atoms, and each smaller cluster's in its own.", "notes_on_the_results": {"doubts": ["With 6 Ti a reacted structure lies lower in r²SCAN+rVV10, so the intact ones that the energies use are only metastable.", "The program questioned the state or energy of the flat cluster in RPBE (reoriented_spins, unconfirmed_state) and the flat cluster in PBEsol (reoriented_spins)."]}, "run_times": ["search for a cluster's structures on the learned potential PET-MAD-S v1.6.0 (70 atoms): 622 s on 8 vCPUs (AMD EPYC).", "search for a cluster's structures on the learned potential PET-OMat-S v1.0.0 (70 atoms): 379 s on 8 vCPUs (AMD EPYC).", "r²SCAN+rVV10 points of a first look at a cluster (first steps chosen on PET-MAD-S v1.6.0, corrected to them), in the DFT code, 11 runs (70 atoms): 307 to 2,164 s each on 8 vCPUs (AMD EPYC, AMD EPYC 9755, Intel Xeon).", "r²SCAN+rVV10 points of a first look at a cluster (first steps chosen on PET-OMat-S v1.0.0, corrected to them), in the DFT code, 7 runs (70 atoms): 335 to 1,121 s each on 8 vCPUs (AMD EPYC, AMD EPYC 9755, Intel Xeon).", "r²SCAN+rVV10 points that relax a cluster (first steps chosen on PET-OMat-S v1.0.0, corrected to them), in the DFT code, 2 runs (70 atoms): 177 to 1,691 s each on 8 vCPUs (Intel Xeon).", "r²SCAN+rVV10 points that relax a cluster (first steps chosen on PET-MAD-S v1.6.0, corrected to them), in the DFT code, 5 runs (70 atoms): 423 to 2,027 s each on 8 vCPUs (Intel Xeon).", "r²SCAN+rVV10 points that relax a cluster, with the search for lower states (first steps chosen on PET-OMat-S v1.0.0, corrected to them), in the DFT code (70 atoms): 6,895 s on 16 vCPUs (Intel Xeon).", "r²SCAN+rVV10 points that relax a cluster, with the search for lower states (first steps chosen on PET-MAD-S v1.6.0, corrected to them), in the DFT code, 4 runs (70 atoms): 2,852 to 7,027 s each on 16 vCPUs (AMD EPYC, Intel Xeon).", "RPBE points that relax a cluster, with the search for lower states (first steps chosen on PET-OMat-S v1.0.0, corrected to them), in the DFT code (70 atoms): 2,024 s on 16 vCPUs (Intel Xeon).", "PBEsol points that relax a cluster, with the search for lower states (first steps chosen on PET-OMat-S v1.0.0, corrected to them), in the DFT code (70 atoms): 866 s on 16 vCPUs (AMD EPYC).", "r²SCAN+rVV10 single points of a cluster lifted off its slab, with the search for lower states, in the DFT code, 2 runs (6 atoms): 789 to 814 s each on 8 vCPUs (AMD EPYC).", "RPBE points that relax a cluster, with the search for lower states (first steps chosen on PET-MAD-S v1.6.0, corrected to them), in the DFT code (70 atoms): 1,449 s on 16 vCPUs (AMD EPYC).", "PBEsol points that relax a cluster, with the search for lower states (first steps chosen on PET-MAD-S v1.6.0, corrected to them), in the DFT code (70 atoms): 3,278 s on 16 vCPUs (Intel Xeon)."]}